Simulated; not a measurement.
{"material": "F-43m GaAs(110) on P2₁3 ZrOS(110)", "family": "junctions of semiconductors and insulators", "design": {"substrate": "ZrOS", "film": "GaAs", "fit": 1}, "method": "One abrupt interface between two stoichiometric slabs in vacuum, at 0 K, with the film strained to the substrate. Indices are on the axes of each space group's standard setting. Each crystal was relaxed beforehand in r²SCAN+rVV10 in VASP. The learned potential PET-MAD ranked its faces and endings, and with D3 chose the arrangement, and but for magnetic metals and some other magnets set the film's thinning and inner displacements and each slab's far face, which DFT holds as they are. r²SCAN+rVV10 in our DFT code (PAW, 480 eV, dipole correction) relaxed up to 6 Å on each side of the interface, and the same atoms of each slab alone, for up to three pairs of endings. The values are those of the pair with the highest work of separation less the cost of its two cuts, which is the potential's less what the bare slabs gain in DFT. Band edges are those of the unstrained bulk crystals in HSE06, plus any spin–orbit shift from r²SCAN in VASP, lined up by the atoms' potentials in each slab's middle, and followed to the interface along any field there.", "check_against_measurements": {"summary": "The valence offsets were compared with published measurements on 103 pairs, whatever face was measured, and the conduction offsets on 40, many of them derived from measured gaps. They were 0.91 and 0.93 eV off (root mean square). Half of the valence offsets were within 0.38 eV, but 19 missed by over 1 eV, and the worst by 3.9 eV. Sorted afterwards, those with a face that is said to be made neutral by a partly filled plane, or with a warning of a field, did no better than predicting no change, and those with a gap of over 6 eV were about 1.2 eV off. The work and the dipole are unchecked. About a fifth of the library was added after this comparison: most of its magnets, ordered alloys and semimetals, every crystal of over 24 atoms, and those with Pr, Nd or a noble gas.", "properties": {"valence offset": {"bar": "missed, with a mean error in a change of 0.92 eV, against a bar of 0.35 and 1.76 for predicting no change", "least_change_taken_as_resolved": "0.95 eV"}, "conduction offset": {"bar": "missed, with a mean error in a change of 0.70 eV, against a bar of 0.35 and 1.42 for predicting no change", "least_change_taken_as_resolved": "0.95 eV"}}}, "known_limit": "Our DFT code often warns that a k-mesh, which is shifted off Γ, lacks the crystal's symmetry. For 107 bulk crystals with that warning, the HSE06 gaps were within 0.1 eV of VASP's. Its effect on the slabs is untested.", "warnings": ["Nothing tests how far the two crystals would react in time, or whether this interface could be grown. Other faces, endings or oxygen contents can give very different values."], "substrate": {"formula": "ZrOS", "space_group": "P2_13", "lattice_lengths_A": [5.708, 5.708, 5.708], "face": "(110)", "cells_in_the_ending": 1, "outer_planes_before_relaxing": "S, ZrOS at 0.7 Å, ZrO at 1.3 Å, ZrO at 2.0 Å", "on_the_relaxed_bare_face": "each element's outermost atom lies at a depth of 0.0 Å for S, 0.8 Å for O and 1.0 Å for Zr", "hse06_gap_eV": 3.48, "r2scan_rvv10_gap_without_spin_orbit_coupling_eV": 2.82, "spin_orbit_coupling_included": true, "bare_ionisation_energy_eV": 7.02, "bare_electron_affinity_eV": 3.54}, "film": {"formula": "GaAs", "space_group": "F-43m", "lattice_lengths_A": [5.65, 5.65, 5.65], "face": "(110)", "cells_in_the_ending": 1, "outer_planes_before_relaxing": "GaAs, GaAs at 2.0 Å", "on_the_relaxed_bare_face": "each element's outermost atom lies at a depth of 0.0 Å for As and 0.7 Å for Ga", "note": "The lattice lengths are the unstrained crystal's, and the bare levels the strained film's.", "hse06_gap_eV": 1.31, "r2scan_rvv10_gap_without_spin_orbit_coupling_eV": 1.02, "spin_orbit_coupling_included": true, "bare_ionisation_energy_eV": 5.2, "bare_electron_affinity_eV": 3.9}, "fit": "2 cells of GaAs(110) on 1 of ZrOS(110), with [001] along [001], in 46.1 Å² and 108 atoms; the film is strained by +1.0% and +1.0% in the plane and −0.4% along its normal", "values": {"valence_offset_eV": 2.02, "conduction_offset_eV": -0.15, "work_of_separation_J_per_m2": 1.22, "shortest_distance_across_A": 2.43, "interface_dipole_eV": 0.21, "alignment": "straddling (type I), with the lower conduction edge in GaAs and the higher valence edge in GaAs"}, "standard_errors": {}, "definitions": {"valence_offset_eV": "The film's valence edge less the substrate's.", "conduction_offset_eV": "The film's conduction edge less the substrate's.", "work_of_separation_J_per_m2": "The energy to part the interface into two relaxed slabs, with the film still strained.", "shortest_distance_across_A": "The shortest distance between an atom of the substrate and one of the film.", "interface_dipole_eV": "How far joining raises the film's levels against the substrate's, from where a common vacuum level puts them."}, "search": ["the learned potential PET-MAD, with D3's dispersion, relaxed 32 placings, and has a work of separation of 1.18 J/m² for this one", "ZrOS ends, before relaxing and in one cell of its face, in S, ZrOS at 0.7 Å, ZrO at 1.3 Å, ZrO at 2.0 Å", "GaAs ends, before relaxing and in one cell of its face, in GaAs, GaAs at 2.0 Å"], "other_endings": [], "bonding": "shortest distance across 2.43 Å (Ga–S, the film's atom first); contacts within 1.17 times their covalent radii and 0.7 Å of both atoms' shortest: Ga–S 4.3 per nm² at 2.43–2.45 Å, As–Zr 4.3 per nm² at 2.85–2.87 Å", "structure": {"cell_A": [[5.708, 0.0, 0.0], [0.0, 8.072, 0.0], [0.0, 0.0, 57.6]], "symbols": "S Zr O S Zr O O Zr Zr O S S S Zr O S Zr O O Zr Zr O S S S Zr O S Zr O O Zr Zr O S S S Zr O S Zr O O Zr Zr O S S S Zr O S Zr O O Zr Zr O S S Ga As Ga As Ga As Ga As Ga As Ga As Ga As Ga As Ga As Ga As Ga As Ga As Ga As Ga As Ga As Ga As Ga As Ga As Ga As Ga As Ga As Ga As Ga As Ga As", "substrate_atoms": 60, "positions_from_the_learned_potential_A": [[5.12, 6.31, 7.21], [4.73, 0.52, 8.23], [2.35, 5.16, 7.98], [0.27, 2.59, 7.7], [3.85, 4.04, 8.54], [3.21, 1.99, 8.52], [0.64, 8.05, 9.25], [1.07, 5.97, 9.25], [1.82, 1.51, 9.96], [5.17, 4.8, 9.92], [3.31, 7.42, 10.01], [2.39, 4.02, 10.65], [5.21, 2.03, 11.26], [4.7, 4.63, 11.97], [2.31, 1.27, 11.97], [0.48, 6.72, 11.97], [3.88, 0.0, 12.54], [3.39, 6.05, 12.73], [0.54, 4.04, 13.22], [1.02, 2.02, 13.42], [1.83, 5.48, 13.99], [5.17, 0.76, 13.99], [3.33, 3.37, 13.99], [2.38, 0.0, 14.66], [5.24, 6.05, 15.34], [4.69, 0.57, 16.01], [2.31, 5.29, 16.01], [0.47, 2.69, 16.01], [3.88, 4.04, 16.58], [3.39, 2.02, 16.77], [0.54, 0.0, 17.26], [1.02, 6.05, 17.45], [1.83, 1.45, 18.02], [5.17, 4.8, 18.02], [3.33, 7.4, 18.02], [2.38, 4.04, 18.69], [5.24, 2.02, 19.37], [4.69, 4.61, 20.04], [2.31, 1.25, 20.04], [0.47, 6.72, 20.04], [3.88, 0.0, 20.61], [3.39, 6.05, 20.81], [0.54, 4.04, 21.3], [1.03, 2.02, 21.45], [1.82, 5.5, 22.06], [5.16, 0.78, 22.06], [3.32, 3.37, 22.06], [2.36, 8.07, 22.76], [5.21, 6.1, 23.38], [4.66, 0.55, 24.04], [2.29, 5.31, 24.13], [0.5, 2.65, 24.01], [3.9, 4.06, 24.6], [3.45, 2.02, 24.87], [0.38, 0.01, 25.46], [0.95, 6.02, 25.57], [1.73, 1.54, 25.93], [5.26, 4.68, 25.88], [3.14, 7.55, 26.38], [2.48, 3.97, 26.81], [1.77, 6.01, 49.72], [2.96, 3.99, 50.39], [4.21, 3.99, 48.25], [5.63, 6.01, 48.16], [1.38, 6.01, 46.17], [2.81, 4.0, 46.2], [4.22, 4.0, 44.2], [5.64, 6.01, 44.2], [1.37, 6.01, 42.21], [2.79, 4.0, 42.21], [4.22, 4.0, 40.22], [5.64, 6.01, 40.22], [1.37, 6.01, 38.23], [2.79, 4.0, 38.23], [4.22, 4.0, 36.24], [5.64, 6.01, 36.24], [1.37, 6.01, 34.25], [2.79, 4.0, 34.25], [4.23, 3.99, 32.27], [5.64, 6.02, 32.28], [1.4, 6.01, 30.31], [2.81, 3.99, 30.3], [4.32, 4.05, 28.34], [0.05, 6.05, 28.32], [1.77, 1.97, 49.72], [2.96, 8.02, 50.39], [4.21, 8.03, 48.25], [5.63, 1.98, 48.16], [1.38, 1.98, 46.17], [2.81, 8.03, 46.2], [4.22, 8.03, 44.2], [5.64, 1.98, 44.2], [1.37, 1.98, 42.21], [2.79, 8.03, 42.21], [4.22, 8.03, 40.22], [5.64, 1.98, 40.22], [1.37, 1.98, 38.23], [2.79, 8.03, 38.23], [4.22, 8.03, 36.24], [5.64, 1.98, 36.24], [1.37, 1.98, 34.25], [2.79, 8.03, 34.25], [4.23, 8.04, 32.25], [5.65, 1.98, 32.26], [1.34, 2.01, 30.22], [2.76, 8.06, 30.3], [4.33, 7.99, 28.43], [5.69, 1.96, 28.16]], "relaxed_positions_A": [[5.12, 6.31, 7.21], [4.73, 0.52, 8.23], [2.35, 5.16, 7.98], [0.27, 2.59, 7.7], [3.85, 4.04, 8.54], [3.21, 1.99, 8.52], [0.64, 8.05, 9.25], [1.07, 5.97, 9.25], [1.82, 1.51, 9.96], [5.17, 4.8, 9.92], [3.31, 7.42, 10.01], [2.39, 4.02, 10.65], [5.21, 2.03, 11.26], [4.7, 4.63, 11.97], [2.31, 1.27, 11.97], [0.48, 6.72, 11.97], [3.88, 0.0, 12.54], [3.39, 6.05, 12.73], [0.54, 4.04, 13.22], [1.02, 2.02, 13.42], [1.83, 5.48, 13.99], [5.17, 0.76, 13.99], [3.33, 3.37, 13.99], [2.38, 0.0, 14.66], [5.24, 6.05, 15.34], [4.69, 0.57, 16.01], [2.31, 5.29, 16.01], [0.47, 2.69, 16.01], [3.88, 4.04, 16.58], [3.39, 2.02, 16.77], [0.54, 0.0, 17.26], [1.02, 6.05, 17.45], [1.83, 1.45, 18.02], [5.17, 4.8, 18.02], [3.33, 7.4, 18.02], [2.38, 4.04, 18.69], [5.24, 2.02, 19.37], [4.69, 4.61, 20.04], [2.31, 1.25, 20.04], [0.47, 6.72, 20.04], [3.88, 0.0, 20.61], [3.39, 6.05, 20.81], [0.54, 4.04, 21.3], [1.02, 2.02, 21.47], [1.83, 5.49, 22.09], [5.15, 0.78, 22.05], [3.32, 3.37, 22.05], [2.37, 8.07, 22.75], [5.23, 6.11, 23.37], [4.67, 0.55, 24.06], [2.3, 5.31, 24.12], [0.52, 2.64, 24.01], [3.92, 4.06, 24.63], [3.47, 2.01, 24.86], [0.41, 0.01, 25.44], [0.97, 6.02, 25.58], [1.76, 1.52, 25.95], [5.28, 4.68, 25.87], [3.18, 7.54, 26.36], [2.48, 3.96, 26.81], [1.81, 6.01, 49.74], [3.0, 3.99, 50.4], [4.25, 4.0, 48.27], [5.66, 6.02, 48.18], [1.42, 6.02, 46.19], [2.85, 4.0, 46.21], [4.26, 4.0, 44.21], [5.68, 6.02, 44.21], [1.41, 6.02, 42.22], [2.82, 4.0, 42.22], [4.26, 4.0, 40.24], [5.68, 6.02, 40.24], [1.41, 6.02, 38.25], [2.82, 4.0, 38.25], [4.26, 4.0, 36.26], [5.68, 6.02, 36.26], [1.41, 6.02, 34.27], [2.82, 4.0, 34.27], [4.26, 3.99, 32.3], [5.67, 6.02, 32.29], [1.43, 6.01, 30.32], [2.84, 3.98, 30.31], [4.35, 4.06, 28.36], [0.09, 6.06, 28.31], [1.81, 1.98, 49.74], [3.0, 8.03, 50.4], [4.25, 8.03, 48.27], [5.66, 1.98, 48.18], [1.42, 1.98, 46.19], [2.85, 8.04, 46.21], [4.26, 8.04, 44.21], [5.68, 1.98, 44.21], [1.41, 1.98, 42.22], [2.82, 8.04, 42.22], [4.26, 8.04, 40.24], [5.68, 1.98, 40.24], [1.41, 1.98, 38.25], [2.82, 8.04, 38.25], [4.26, 8.04, 36.26], [5.68, 1.98, 36.26], [1.41, 1.98, 34.27], [2.82, 8.04, 34.27], [4.26, 8.05, 32.28], [5.68, 1.98, 32.26], [1.37, 2.0, 30.23], [2.79, 8.06, 30.31], [4.36, 8.0, 28.45], [5.71, 1.96, 28.15]], "largest_force_eV_per_A": 0.041}, "run_times": ["structure search with the learned potential PET-MAD and D3 (108 atoms): 211 s on 16 vCPUs (AMD EPYC).", "r²SCAN+rVV10 potentials and edges of a bulk crystal in our DFT code, 2 runs (2 to 12 atoms): 5 to 9 s each on 16 vCPUs (AMD EPYC, Intel Xeon).", "HSE06 band edges of a bulk crystal in our DFT code, 2 runs (2 to 12 atoms): 11 to 12 s each on 16 vCPUs (AMD EPYC, Intel Xeon).", "r²SCAN+rVV10 relaxation of a slab in our DFT code, 3 runs (48 to 108 atoms): 47 to 297 s each on 16 vCPUs (AMD EPYC, Intel Xeon).", "r²SCAN+rVV10 single point of a slab in our DFT code, 3 runs (48 to 108 atoms): 31 to 157 s each on 16 vCPUs (AMD EPYC)."]}